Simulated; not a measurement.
{"series": "The size of Sc on a site of Si in crystals with a gap, at the charge +1", "what_changes": "the host", "about": "These values are gathered from the members' own records, and the series may have further members that aren't given here. A pair of members is compared in the methods that have both. The methods disagree on it if two put it in opposite orders, each by more than any stated margin, and it's otherwise too close to tell if one is within that margin. Signs are counted likewise. A percentage is null where the mean size is within the margin. Agreement between methods doesn't show that they're right.", "quantities": [{"quantity": "the relaxation volume with the Fermi level tied to the conduction band's edge, in Å³", "methods_and_checks": ["Plane-wave PAW DFT, from supercells' stresses, with each method on its own lattice. Against measurements, and as a share of their mean size, HSE06 missed the volumes of 12 dopants in Si, Ge, GaAs and diamond by 20% on average, the pressure shifts of 16 levels in Si, Ge, GaAs and InP by 19%, and the traceless dipoles of 6 defects in Si and diamond by 26%, with every clear sign right. Most of those levels' shifts are largely the band's own. No other host was checked, and so no oxide or nitride."], "members": [{"member": "3C-SiC", "HSE06": 8.8, "DD-r²SCAN": 8.9, "r²SCAN": 8.9}, {"member": "orthorhombic Si2N2O", "HSE06": 19.3, "DD-r²SCAN": 19.5, "r²SCAN": 22.1}, {"member": "silicon", "HSE06": 1.9, "DD-r²SCAN": 2.4, "r²SCAN": 2.3}], "agreement": {"margin": 0.7, "all methods": {"on_each_member's_sign": {"agree": 3, "disagree": 0}, "on_each_pair's_order": {"agree": 3, "disagree": 0}}, "DD-r²SCAN against HSE06": {"on_each_member's_sign": {"agree": 3, "disagree": 0}, "on_each_pair's_order": {"agree": 3, "disagree": 0}, "mean_difference": 0.267, "mean_absolute_difference_as_percent_of_the_mean_size": 2.7, "mean_absolute_difference_in_changes_between_members_as_percent_of_their_mean_size": 2.3}, "r²SCAN against HSE06": {"on_each_member's_sign": {"agree": 3, "disagree": 0}, "on_each_pair's_order": {"agree": 3, "disagree": 0}, "mean_difference": 1.1, "mean_absolute_difference_as_percent_of_the_mean_size": 11.0, "mean_absolute_difference_in_changes_between_members_as_percent_of_their_mean_size": 15.5}}}]}